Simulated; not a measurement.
{"formula": "Fr2KH3", "space_group": "Immm", "property": "orbital make-up of the electronic states", "method": {"name": "r²SCAN+rVV10, with Löwdin's projections of the states", "program": "our DFT code", "known_error": "In our tests on 61 crystals, our DFT code and VASP agreed within 0.05 eV on a centre and 1 point on a share nine times in ten, but another choice of orbitals often changes a share by 10 to 60% of itself, and typically moves a centre by 0.1 eV, or by 0.3 for an early metal's d and 0.7 for a metal's p."}, "notes": ["Our DFT code projects the states on free atoms' orbitals, made orthogonal by Löwdin's method, and our own script averages over energy, so counts and shares are approximate.", "A shell's centre is the mean energy of the middle 80% of its filled states, over all its element's atoms, and its marks are the means around their 10% and 90% points. Its count includes its share of the bonds, so a formally empty shell has one too.", "Energies are from the valence-band top, and states are counted down to −12 eV, or −17 for K 3p. A shell may have gaps between its marks, so its centre is a mean and needn't be a level. Weight in a distant band can pull a mark far out, and the centre too.", "The shares of the highest filled and the lowest empty state are means over any states that are degenerate with them. Those within 0.3 eV can differ, since a flatter band nearby can outweigh that state.", "The values leave out spin–orbit coupling.", "The remaining notes are on the crystal's structure and ground state.", "Nearly all the compounds of Fr from which the hull is built are copies of like elements' compounds, so a missing competing phase is likelier than usual.", "The gap in r²SCAN+rVV10 is typically 20 to 30% too narrow, by our tests."], "caution": "Some of these results are doubtful; see the notes after them.", "structure": {"cell": {"a": 4.271, "b": 6.215, "c": 13.226}, "sites": [["Fr", "4i", 0, 0, 0.3307], ["K", "2a", 0, 0, 0], ["H", "2d", 0.5, 0, 0.5], ["H", "4j", 0.5, 0, 0.1422]], "relaxed_in": "r²SCAN+rVV10", "starting_structure": "a guess, made by putting other elements into another crystal's structure, with its cell estimated from like compounds, by learned potentials and a fit to DFT's volumes"}, "values": {"filled_shells": {"K 3p": {"electrons_per_atom": 6.0, "centre_eV": -13.54, "lower_mark_eV": -13.6, "upper_mark_eV": -13.4}, "H 1s": {"electrons_per_atom": 1.6, "centre_eV": -0.69, "lower_mark_eV": -1.5, "upper_mark_eV": -0.3}}, "shares_within_0.3_eV_of_the_valence_band_top_percent": {"H 1s": 87, "the rest": 13}, "shares_within_0.3_eV_of_the_conduction_band_bottom_percent": {"H 1s": 3, "the rest": 97}, "shares_of_the_highest_filled_state_percent": {"H 1s": 91, "the rest": 9}, "shares_of_the_lowest_empty_state_percent": {"the rest": 100}}, "ground_state": {"method": "r²SCAN+rVV10", "program": "our DFT code", "energy_above_hull_meV_per_atom": 23, "magnetic_order": "none"}, "notes_on_the_results": {"notes": ["The highest energy at which K 3p holds most of the states is −13.39 eV, and the next band begins 5.20 eV above that.", "The rest of the states lies in shells that aren't named, such as most elements' outer s, or in no orbital, as between the atoms. At the conduction-band bottom it is so large that the named shells are a poor description. Most metals' empty p shells aren't projected on, so their neighbours' counts and shares take in part of that weight."]}, "run_times": {"this_property": ["Our DFT code, r²SCAN+rVV10 single point with density of states (6 atoms, 6×6×6 k-mesh, 14×14×14 k-mesh for the density of states): 38 s on 16 vCPUs (Intel Xeon)."]}}